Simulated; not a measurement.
{"series": "Reactions of SiH(N(CH3)2)3 in the gas: abstraction at Si–H", "what_changes": "the other molecule", "about": "These values are gathered from the members' own records, and the series may have further members that aren't given here. A pair of members is compared in the methods that have both. The methods disagree on it if two put it in opposite orders, each by more than any stated margin, and it's otherwise too close to tell if one is within that margin. Signs are counted likewise. A percentage is null where the mean size is within the margin. Agreement between methods doesn't show that they're right.", "quantities": [{"quantity": "the reaction's enthalpy at 298 K, in kJ/mol", "methods_and_checks": ["Single points in def2-TZVPD in PySCF, on ωB97X-D3(BJ) structures (or in a few cases ωB97X-V's) that the learned potential OrbMol-v2 proposed, with harmonic thermal terms. Each is one reaction of free molecules in the gas, which was listed by rule, and the pair may react faster in another way. Against measurements on small molecules, ωB97M-V missed three of our five marks. Its reaction enthalpies are off by 7 kJ/mol on average (8%) in 27 cases with no transition metal, which passed, and by 20 (24%) in 14 with one, which missed. Its 16 rates of abstraction are off threefold on average, which passed. Its 12 other rates are off twentyfold, and their changes between like cases by 106%, which missed. The worst are its only two of transition metals: Ti(NMe2)4 with NH3 is ten million times too slow, for no known reason, and Fe(CO)4 with H2, which changes spin, 20,000 times too fast. Its 20 activation energies are off by 7 kJ/mol (42%), which missed. In that order CCSD(T), which lacks that Ti case, is off by 6%, 16%, elevenfold, eightfold and 21%. Four more cases have no calculated rate. Nearly all the rates are of silanes and germanes, and none is of Mo, W, Ru, Rh or Ir, nor of an exchange between centres, a silylation, an addition to an oxo or a transfer of O."], "members": [{"member": "SiH(N(CH3)2)3 + Br → Si(N(CH3)2)3 + HBr", "ωB97M-V": 42.8, "PW6B95-D3(BJ)": 25.2, "PBE0-D3(BJ)": 17.1, "r²SCAN-D4": 7.8}, {"member": "SiH(N(CH3)2)3 + CH3 → Si(N(CH3)2)3 + CH4", "ωB97M-V": -37.8, "PW6B95-D3(BJ)": -52.4, "PBE0-D3(BJ)": -51.7, "r²SCAN-D4": -47.1}, {"member": "SiH(N(CH3)2)3 + Cl → Si(N(CH3)2)3 + HCl", "ωB97M-V": -30.3, "PW6B95-D3(BJ)": -41.9, "PBE0-D3(BJ)": -48.2, "r²SCAN-D4": -55.3}, {"member": "SiH(N(CH3)2)3 + F → Si(N(CH3)2)3 + HF", "ωB97M-V": -159.6, "PW6B95-D3(BJ)": -171.6, "PBE0-D3(BJ)": -174.2, "r²SCAN-D4": -182.5}, {"member": "SiH(N(CH3)2)3 + H → Si(N(CH3)2)3 + H2", "note": "Its own record has doubts.", "ωB97M-V": -30.2, "PW6B95-D3(BJ)": -44.1, "PBE0-D3(BJ)": -40.6, "r²SCAN-D4": -56.0}, {"member": "SiH(N(CH3)2)3 + NH2 → Si(N(CH3)2)3 + NH3", "ωB97M-V": -46.1, "PW6B95-D3(BJ)": -57.4, "PBE0-D3(BJ)": -60.2, "r²SCAN-D4": -57.3}, {"member": "SiH(N(CH3)2)3 + O → Si(N(CH3)2)3 + OH (O as a triplet)", "ωB97M-V": -28.8, "PW6B95-D3(BJ)": -39.2, "PBE0-D3(BJ)": -48.1, "r²SCAN-D4": -62.1}, {"member": "SiH(N(CH3)2)3 + OH → Si(N(CH3)2)3 + H2O", "note": "Its own record has doubts.", "ωB97M-V": -88.7, "PW6B95-D3(BJ)": -99.6, "PBE0-D3(BJ)": -103.4, "r²SCAN-D4": -105.6}], "agreement": {"margin": 4.0, "all methods": {"on_each_member's_sign": {"agree": 8, "disagree": 0}, "on_each_pair's_order": {"agree": 19, "disagree": 5, "too_close_to_tell": 4}}, "PW6B95-D3(BJ) against ωB97M-V": {"on_each_member's_sign": {"agree": 8, "disagree": 0}, "on_each_pair's_order": {"agree": 25, "disagree": 0, "too_close_to_tell": 3}, "mean_difference": -12.8, "mean_absolute_difference_as_percent_of_the_mean_size": 22.0, "mean_absolute_difference_in_changes_between_members_as_percent_of_their_mean_size": 4.4}, "PBE0-D3(BJ) against ωB97M-V": {"on_each_member's_sign": {"agree": 8, "disagree": 0}, "on_each_pair's_order": {"agree": 23, "disagree": 0, "too_close_to_tell": 5}, "mean_difference": -16.3, "mean_absolute_difference_as_percent_of_the_mean_size": 28.1, "mean_absolute_difference_in_changes_between_members_as_percent_of_their_mean_size": 8.2}, "r²SCAN-D4 against ωB97M-V": {"on_each_member's_sign": {"agree": 8, "disagree": 0}, "on_each_pair's_order": {"agree": 19, "disagree": 4, "too_close_to_tell": 5}, "mean_difference": -22.4, "mean_absolute_difference_as_percent_of_the_mean_size": 38.6, "mean_absolute_difference_in_changes_between_members_as_percent_of_their_mean_size": 18.0}}}, {"quantity": "the enthalpy of the fastest path's highest saddle over the free reactants at 298 K, in kJ/mol", "methods_and_checks": ["Single points in def2-TZVPD in PySCF, on ωB97X-D3(BJ) structures (or in a few cases ωB97X-V's) that the learned potential OrbMol-v2 proposed, with harmonic thermal terms. Each is one reaction of free molecules in the gas, which was listed by rule, and the pair may react faster in another way. Against measurements on small molecules, ωB97M-V missed three of our five marks. Its reaction enthalpies are off by 7 kJ/mol on average (8%) in 27 cases with no transition metal, which passed, and by 20 (24%) in 14 with one, which missed. Its 16 rates of abstraction are off threefold on average, which passed. Its 12 other rates are off twentyfold, and their changes between like cases by 106%, which missed. The worst are its only two of transition metals: Ti(NMe2)4 with NH3 is ten million times too slow, for no known reason, and Fe(CO)4 with H2, which changes spin, 20,000 times too fast. Its 20 activation energies are off by 7 kJ/mol (42%), which missed. In that order CCSD(T), which lacks that Ti case, is off by 6%, 16%, elevenfold, eightfold and 21%. Four more cases have no calculated rate. Nearly all the rates are of silanes and germanes, and none is of Mo, W, Ru, Rh or Ir, nor of an exchange between centres, a silylation, an addition to an oxo or a transfer of O."], "members": [{"member": "SiH(N(CH3)2)3 + CH3 → Si(N(CH3)2)3 + CH4", "ωB97M-V": 37.7, "PW6B95-D3(BJ)": 23.8, "PBE0-D3(BJ)": 19.1, "r²SCAN-D4": 22.2}, {"member": "SiH(N(CH3)2)3 + H → Si(N(CH3)2)3 + H2", "note": "Its own record has doubts.", "ωB97M-V": 10.5, "PW6B95-D3(BJ)": -1.6, "PBE0-D3(BJ)": -6.5, "r²SCAN-D4": -19.0}, {"member": "SiH(N(CH3)2)3 + NH2 → Si(N(CH3)2)3 + NH3", "ωB97M-V": 15.0, "PW6B95-D3(BJ)": 2.2, "PBE0-D3(BJ)": -4.1, "r²SCAN-D4": -7.3}, {"member": "SiH(N(CH3)2)3 + OH → Si(N(CH3)2)3 + H2O", "note": "Its own record has doubts.", "ωB97M-V": -14.8, "PW6B95-D3(BJ)": -23.7, "PBE0-D3(BJ)": -24.9, "r²SCAN-D4": -35.1}], "agreement": {"margin": 4.0, "all methods": {"on_each_member's_sign": {"agree": 2, "disagree": 2}, "on_each_pair's_order": {"agree": 5, "disagree": 0, "too_close_to_tell": 1}}, "PW6B95-D3(BJ) against ωB97M-V": {"on_each_member's_sign": {"agree": 2, "disagree": 0, "too_close_to_tell": 2}, "on_each_pair's_order": {"agree": 5, "disagree": 0, "too_close_to_tell": 1}, "mean_difference": -11.9, "mean_absolute_difference_as_percent_of_the_mean_size": 61.2, "mean_absolute_difference_in_changes_between_members_as_percent_of_their_mean_size": 9.7}, "PBE0-D3(BJ) against ωB97M-V": {"on_each_member's_sign": {"agree": 2, "disagree": 2}, "on_each_pair's_order": {"agree": 5, "disagree": 0, "too_close_to_tell": 1}, "mean_difference": -16.2, "mean_absolute_difference_as_percent_of_the_mean_size": 83.1, "mean_absolute_difference_in_changes_between_members_as_percent_of_their_mean_size": 17.7}, "r²SCAN-D4 against ωB97M-V": {"on_each_member's_sign": {"agree": 2, "disagree": 2}, "on_each_pair's_order": {"agree": 6, "disagree": 0}, "mean_difference": -21.9, "mean_absolute_difference_as_percent_of_the_mean_size": 112.3, "mean_absolute_difference_in_changes_between_members_as_percent_of_their_mean_size": 27.2}}}]}